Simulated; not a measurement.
{"property": "nucleation of a metal on a surface: a small cluster, flat against heaped", "metal": "Ti", "atoms": 3, "substrate": "bare GaN(10-10)", "series": ["Ti clusters on bare GaN(10-10), by the number of atoms", "Clusters of 3 atoms on bare GaN(10-10), by the metal", "Clusters of 3 Ti atoms, by the substrate"], "slab": "The slab was cut from the bulk crystal, with 4 bilayers and a bare, relaxed back. The lowest 2 are held. Its cell has 96 atoms.", "method": "Plane-wave PAW DFT, with a dipole correction, a 2×2 k-mesh and 0.03 eV of Gaussian smearing, from which the energies are extrapolated to none. r²SCAN+rVV10 (cutoff 510 eV) chose the structures. PBEsol (510 eV) and rev-vdW-DF2 (510 eV) relaxed those again wherever they give a value, with no wider search. All are on r²SCAN+rVV10's lattice. In the DFT code each final energy had a search for lower electronic states with collinear spins, which doesn't try every magnetic order. There is no spin–orbit, zero-point or thermal term, and no vibrations were calculated. The free atom is in each method's lowest state, which needn't be the real atom's.", "search": "The learned potentials PET-MAD-S v1.6.0 and PET-OMat-S v1.0.0 (with D3) and a third one relaxed 390 random, grown and altered starts, and any that split or came within 4.3 Å of its periodic image was dropped. r²SCAN+rVV10 at 450 eV on a 1×1 k-mesh shifted off Γ began to relax 15 of their low structures, and went on with 4, of which 2 had the full settings. A potential also chose some of the relaxations' steps, but every structure here ends on DFT's own forces (at most 0.06 eV/Å, or 0.08 in the other relaxed methods).", "definitions": "A cluster is heaped if an atom sits on top of others, or stands over 1.2 Å above one and clearly further from the slab, so an upright one counts. Any other is called flat, and can be tilted, puckered or even three-dimensional. Either may be a saddle. One under which a bond of the slab has parted counts apart, as reacted. Reactions, alloying and defects weren't searched for. But for their difference, the energies are of the lower of flat and heaped, and a positive binding is a gain.", "known_errors": "This method missed our own marks against measurements. In r²SCAN+rVV10, dimers' binding on metals had a median error of 47% (0.09 eV; always guessing the measured median gives 34%), too strong in 6 of 14, with the right sign in 10 of 11 changes over 0.1 eV. Lone atoms' binding, nearly all on metals, had a median error of 26% (0.53 eV; always guessing the measured median gives 15%), too strong in 21 of 26, with the right sign in 48 of 62 changes over 0.1 eV. Whether the flat cluster of six is the lower gave the observed wetting in 50 of 59 pairs, and wrongly said 'wets' in 9 and 'does not wet' in 0, while guessing that metals alone are wetted gets 50. No nitride, silica or passivated face was among these. A search of twice the effort from another seed, on 25 random pairs of this sort, ended over 0.1 eV lower for 8 of 129 structures and as much higher for 1 (by at most 1.2 eV, or 11% of that one's binding against free atoms). It found 6 forms that the first hadn't, and missed 3. With a denser mesh (and a metal one layer thicker) or a wider sheet, the binding per atom of 12 clusters of four against free atoms moved by at most 0.09 eV (2%). Heaped less flat moved by at most 0.11 eV (10% of its mean size), but for one case whose new search missed the lowest heap, by 2.0 eV.", "doubts": ["Some of these results are doubtful; see the notes after them."], "energies_eV": {"binding per atom, against lone adatoms": {"r²SCAN+rVV10": 0.1, "PBEsol": 0.16, "rev-vdW-DF2": 0.06}, "binding of the last atom, against a lone adatom": {"r²SCAN+rVV10": -0.03}, "energy per atom over the bulk metal": {"r²SCAN+rVV10": 0.39, "PBEsol": 0.7, "rev-vdW-DF2": 0.46}, "binding per atom, against free atoms": {"r²SCAN+rVV10": 4.49, "PBEsol": 5.12, "rev-vdW-DF2": 4.92}}, "agreement_on_the_sign": {"binding per atom, against lone adatoms": "all 3 methods agree"}, "forms_not_found": {"heaped": "Of the heaped structures that r²SCAN+rVV10 followed, 2 became flat."}, "reacted_over_the_lowest_intact_in_r²SCAN+rVV10_eV": -0.8, "structures_in_r²SCAN+rVV10": {"surface_cell_ang": [[10.85, 0.0], [-4.94, 9.09]], "flat": {"shape": "planar", "raised_atoms": 0, "distances_between_neighbours_ang": [3.39, 3.44], "each_atom's_nearest_in_the_slab_ang": ["N 1.96, N 1.96", "N 2.14, N 2.36", "N 1.95, N 2.03"], "heights_over_the_clean_slab's_highest_atom_but_H_ang": [1.31, 1.27, 1.32], "largest_move_of_a_slab_atom_but_H_ang": 0.71, "bader_charge_e": 3.87, "atoms'_Hirshfeld_moments_muB": [1.0, 1.7, 1.2], "moment_of_the_cell_muB": 4.0, "highest_filled_and_lowest_empty_level_on_the_mesh_from_the_vacuum_eV": [-3.7, -3.25], "binding_within_the_cluster_lifted_off_and_frozen_eV": 1.69, "binding_of_that_frozen_cluster_to_the_slab_eV": 11.79, "distance_to_its_periodic_image_ang": 6.1, "atoms_from_its_middle_ang": ["Ti -2.32 1.97 0.01", "Ti -0.54 -0.98 -0.03", "Ti 2.86 -0.99 0.02"], "nearest_slab_atoms_ang": ["N 3.92 0.15 -1.16", "N -1.25 3.02 -1.24", "N -3.84 1.63 -1.17", "N 1.25 -1.20 -1.20", "N -1.35 -2.85 -1.23", "Ga -0.27 -1.70 -2.41", "N -1.24 -0.04 -2.27", "Ga 2.38 -0.03 -2.32", "Ga -2.93 -0.27 -1.12", "Ga 5.07 -1.85 -0.98", "Ga -2.89 2.92 -2.32", "Ga -0.13 1.31 -1.22", "Ga 2.39 -3.37 -0.96", "N 3.96 -3.04 -2.19"]}, "reacted": {"shape": "planar", "distances_between_neighbours_ang": [3.13, 3.18], "each_atom's_nearest_in_the_slab_ang": ["N 1.98, N 2.13", "N 1.84, N 1.87, N 2.01", "N 1.84, N 2.05, N 2.08"], "heights_over_the_clean_slab's_highest_atom_but_H_ang": [1.04, 0.38, 0.47], "slab_bonds_parted": {"Ga–Ga": 9, "Ga–N": 3}, "largest_move_of_a_slab_atom_but_H_ang": 2.15, "bader_charge_e": 4.84, "atoms'_Hirshfeld_moments_muB": [1.0, 0.1, 0.6], "moment_of_the_cell_muB": 2.0, "highest_filled_and_lowest_empty_level_on_the_mesh_from_the_vacuum_eV": [-3.85, -3.33], "distance_to_its_periodic_image_ang": 6.4, "atoms_from_its_middle_ang": ["Ti -2.12 1.15 0.41", "Ti 2.40 0.23 -0.25", "Ti -0.28 -1.38 -0.16"], "nearest_slab_atoms_ang": ["N 0.21 -2.53 -1.51", "N 3.02 1.92 -0.67", "N 3.13 -0.93 -1.52", "N -2.15 -0.62 -0.49", "N 0.45 0.51 -0.63", "N -2.12 2.14 -1.47", "Ga -4.35 2.01 -0.18", "Ga -1.14 0.52 -1.80", "Ga 1.31 2.07 -1.57", "Ga 4.82 -0.48 -0.10", "Ga -1.19 -3.76 -0.01", "Ga -1.15 3.51 -0.22", "Ga 2.06 -2.47 0.49", "Ga 2.73 -0.35 -3.33", "Ga -0.03 -1.94 -3.35", "Ga -3.79 -1.04 -1.48", "N 1.76 1.36 -3.37"]}}, "lone_adatom": {"binding_against_the_free_atom_eV": {"r²SCAN+rVV10": 4.39, "PBEsol": 4.96, "rev-vdW-DF2": 4.86}, "in_r²SCAN+rVV10": {"each_atom's_nearest_in_the_slab_ang": ["N 1.87, N 2.01"], "heights_over_the_clean_slab's_highest_atom_but_H_ang": [1.3], "largest_move_of_a_slab_atom_but_H_ang": 0.61, "bader_charge_e": 1.32, "atoms'_Hirshfeld_moments_muB": [1.1], "moment_of_the_cell_muB": 2.0, "highest_filled_and_lowest_empty_level_on_the_mesh_from_the_vacuum_eV": [-4.19, -3.47]}}, "free_atom's_unpaired_electrons": {"r²SCAN+rVV10": 4.0, "PBEsol": 4.0, "rev-vdW-DF2": 3.5, "HSE06+D3(BJ)": 2.0}, "bulk_metal_cohesive_energy_eV": {"r²SCAN+rVV10": 4.88, "PBEsol": 5.82, "rev-vdW-DF2": 5.38}, "clean_slab_in_r²SCAN+rVV10": {"band_edges_from_the_vacuum_on_a_2x2_mesh_through_Gamma_eV": [-5.87, -3.91]}, "other_runs": "Those of the lone adatom, the clean slab and the other references are in this pair's record of two atoms, and each smaller cluster's in its own.", "notes_on_the_results": {"doubts": ["The lone adatom is only metastable. A separate search found one that stretches or opens a bond of the surface, and is more strongly bound by 1.34 eV in PBEsol (21% of its binding) and 1.65 eV in r²SCAN+rVV10 (27% of its binding).", "With 2 and 3 Ti a reacted structure lies lower in r²SCAN+rVV10, so the intact ones that the energies use are only metastable."]}, "run_times": ["relaxations with a learned potential, and not DFT, 3 runs (99 atoms): 1 to 14 s each on one shared H100.", "search for a cluster's structures on the learned potential PET-MAD-S v1.6.0 (99 atoms): 566 s on 8 vCPUs (Intel Xeon).", "search for a cluster's structures on the learned potential PET-OMat-S v1.0.0 (99 atoms): 665 s on 8 vCPUs (AMD EPYC).", "r²SCAN+rVV10 points of a first look at a cluster, in the DFT code, 9 runs (99 atoms): 133 to 369 s each on 8 vCPUs (AMD EPYC 9755, Intel Xeon).", "r²SCAN+rVV10 points of a first look at a cluster (first steps chosen on PET-MAD-S v1.6.0, corrected to them), in the DFT code, 3 runs (99 atoms): 190 to 253 s each on 8 vCPUs (AMD EPYC 9755).", "r²SCAN+rVV10 points of a first look at a cluster (first steps chosen on PET-OMat-S v1.0.0, corrected to them), in the DFT code, 3 runs (99 atoms): 194 to 268 s each on 8 vCPUs (AMD EPYC 9755, Intel Xeon).", "r²SCAN+rVV10 points that relax a cluster (first steps chosen on PET-OMat-S v1.0.0, corrected to them), in the DFT code, 2 runs (99 atoms): 21 to 38 s each on one H100.", "r²SCAN+rVV10 points that relax a cluster (first steps chosen on PET-MAD-S v1.6.0, corrected to them), in the DFT code (99 atoms): 31 s on one H100.", "r²SCAN+rVV10 points that relax a cluster, in the DFT code (99 atoms): 63 s on one H100.", "r²SCAN+rVV10 points that relax a cluster, with the search for lower states (first steps chosen on PET-OMat-S v1.0.0, corrected to them), in the DFT code, 2 runs (99 atoms): 37 to 41 s each on one H100.", "PBEsol points that relax a cluster, with the search for lower states (first steps chosen on PET-OMat-S v1.0.0, corrected to them), in the DFT code (99 atoms): 50 s on one H100.", "rev-vdW-DF2 points that relax a cluster, with the search for lower states (first steps chosen on PET-OMat-S v1.0.0, corrected to them), in the DFT code (99 atoms): 32 s on one H100.", "r²SCAN+rVV10 single points of a cluster lifted off its slab, with the search for lower states, in the DFT code (3 atoms): 39 s on one H100."]}